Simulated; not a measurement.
{"formula": "CsNp2Se5", "space_group": "Cmcm", "property": "a calculation that gave no result", "of": {"calculation": "relaxation and ground state"}, "method": {"name": "r²SCAN+rVV10", "program": "dft"}, "structure": {"left_out_as_possibly_compressed": true, "relaxed_in": null, "starting_structure": "a guess, made by putting other elements into another crystal's structure, and relaxing or resizing it with learned potentials"}, "notes_on_the_results": {"notes": ["It was stopped before it finished."]}, "run_times": {"relaxation_and_ground_state": ["The learned potential PET-OMat, first guess at the structure, which DFT may not use (16 atoms): 9 s on 4 vCPUs (Intel Xeon).", "r²SCAN+rVV10 single point (16 atoms, 20 k-points, spin-polarised): 4.9 min on 4 vCPUs (Intel Xeon).", "r²SCAN+rVV10 single point, 15 runs (spin-polarised): from 66 s (16 atoms, 80 k-points, light settings) to 1.8 h (32 atoms, 40 k-points, light settings) on 16 vCPUs, summing to 5.0 h.", "r²SCAN+rVV10 single point, 4 runs (32 atoms, spin-polarised): from 36 min (40 k-points, light settings) to 1.8 h (96 k-points) on 32 vCPUs (Intel Xeon), summing to 4.4 h.", "r²SCAN+rVV10 relaxation, 5 runs (spin-polarised): from 3.1 min (16 atoms, 80 k-points, 4 steps) to 2.1 h (32 atoms, 96 k-points, 10 steps) on 16 vCPUs, summing to 2.7 h.", "r²SCAN+rVV10 relaxation, 6 runs (32 atoms, spin-polarised): from 61 min (20 k-points, 8 steps) to 4.0 h (30 k-points, 11 steps) on 32 vCPUs (Intel Xeon), summing to 14 h.", "r²SCAN+rVV10 single point, with its SCF unconverged, 3 runs (spin-polarised): from 8.5 min (16 atoms, 80 k-points, light settings) to 57 min (32 atoms, 96 k-points) on 16 vCPUs (Intel Xeon), summing to 1.8 h.", "r²SCAN+rVV10 relaxation, with its SCF unconverged, 4 runs (32 atoms, spin-polarised): from 8.5 min (24 k-points) to 1.7 h (96 k-points) on 16 vCPUs (Intel Xeon), summing to 3.4 h.", "r²SCAN+rVV10 relaxation, out of memory (32 atoms, 48 k-points, spin-polarised): 9 s on 32 vCPUs (Intel Xeon).", "Together these used 805 vCPU-hours."]}}